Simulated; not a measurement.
{"formula": "Y4PdO7", "space_group": "P-1", "property": "orbital make-up of the electronic states", "method": {"name": "r²SCAN, with Löwdin's projections of the states", "program": "our DFT code", "known_error": "In our tests on 61 crystals, our DFT code and VASP agreed within 0.05 eV on a centre and 1 point on a share nine times in ten, but another choice of orbitals often changes a share by 10 to 60% of itself, and typically moves a centre by 0.1 eV, or by 0.3 for an early metal's d and 0.7 for a metal's p."}, "notes": ["Our DFT code projects the states on free atoms' orbitals, made orthogonal by Löwdin's method, and our own script averages over energy, so counts and shares are approximate.", "A shell's centre is the mean energy of the middle 80% of its filled states, over all its element's atoms, and its marks are the means around their 10% and 90% points. Its count includes its share of the bonds, so a formally empty shell has one too.", "What a shell has below the lowest energy that is counted, as in the 2s bands of N, O and F, is left out, so its count can be short.", "Energies are from the valence-band top, and states are counted down to −12 eV. A shell may have gaps between its marks, so its centre is a mean and needn't be a level. Weight in a distant band can pull a mark far out, and the centre too.", "The shares of the highest filled and the lowest empty state are means over any states that are degenerate with them. Those within 0.3 eV can differ, since a flatter band nearby can outweigh that state.", "The rest of the states lies in shells that aren't named, such as most elements' outer s, or in no orbital, as between the atoms. Most metals' empty p shells aren't projected on, so their neighbours' counts and shares take in part of that weight.", "The d shell of Y is wide enough to take in part of the neighbours' states, so its weight in the filled states can be too high.", "The remaining notes are on the crystal's structure and ground state.", "In our tests on compounds of Rh, Ir, Pd, Pt or Au with oxygen or a halogen, the gap in r²SCAN was typically 30 to 50% narrower than HSE06's, which may itself be too wide."], "structure": {"cell": {"a": 6.7, "b": 7.041, "c": 7.697, "alpha": 68.47, "beta": 71.49, "gamma": 84.56}, "sites": [["Y", "2i", 0.2095, 0.6226, 0.2867], ["Y", "2i", 0.2088, 0.6013, 0.7684], ["Y", "2i", 0.337, 0.1746, 0.1191], ["Y", "2i", 0.368, 0.1426, 0.6453], ["Pd", "1a", 0, 0, 0], ["Pd", "1b", 0, 0, 0.5], ["O", "2i", 0.0598, 0.9251, 0.759], ["O", "2i", 0.151, 0.4086, 0.5979], ["O", "2i", 0.1583, 0.4624, 0.1001], ["O", "2i", 0.2633, 0.8523, 0.412], ["O", "2i", 0.3018, 0.9291, 0.9949], ["O", "2i", 0.4388, 0.3464, 0.797], ["O", "2i", 0.4928, 0.2069, 0.3254]], "relaxed_in": "r²SCAN", "starting_structure": "a guess, made by putting other elements into another crystal's structure, and relaxing or resizing it with learned potentials"}, "values": {"filled_shells": {"Y 4d": {"electrons_per_atom": 1.2, "centre_eV": -2.73, "lower_mark_eV": -4.3, "upper_mark_eV": -1.3}, "Pd 4d": {"electrons_per_atom": 8.5, "centre_eV": -2.28, "lower_mark_eV": -5.1, "upper_mark_eV": -0.3}, "O 2p": {"electrons_per_atom": 4.9, "centre_eV": -2.3, "lower_mark_eV": -4.4, "upper_mark_eV": -0.8}}, "shares_within_0.3_eV_of_the_valence_band_top_percent": {"O 2p": 52, "Pd 4d": 42, "Y 4d": 3, "the rest": 3}, "shares_within_0.3_eV_of_the_conduction_band_bottom_percent": {"Pd 4d": 52, "O 2p": 33, "Y 4d": 4, "the rest": 12}, "shares_of_the_highest_filled_state_percent": {"Pd 4d": 49, "O 2p": 47, "Y 4d": 2, "the rest": 2}, "shares_of_the_lowest_empty_state_percent": {"Pd 4d": 54, "O 2p": 29, "Y 4d": 6, "the rest": 11}}, "ground_state": {"method": "r²SCAN", "program": "our DFT code", "energy_above_hull_meV_per_atom": 20, "magnetic_order": "none"}, "run_times": {"this_property": ["Our DFT code, r²SCAN single point with density of states (24 atoms, 4×4×4 k-mesh, 648-point k-mesh for the density of states): 79 s on 16 vCPUs (AMD EPYC)."]}}